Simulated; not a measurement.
{"series": "The slip by 1/2[1 -1 0] on (1 1 1), in the shuffle set in zinc-blende ZnSe, by free carriers", "what_changes": "the free carriers", "about": "These values are gathered from the members' own records, and the series may have further members that aren't given here. A pair of members is compared in the methods that have both. The methods disagree on it if two put it in opposite orders, each by more than any stated margin, and it's otherwise too close to tell if one is within that margin. Signs are counted likewise. A percentage is null where the mean size is within the margin. Agreement between methods doesn't show that they're right.", "quantities": [{"quantity": "the highest energy on the straight path, in mJ/m²", "methods_and_checks": [{"for": ["10×10²⁰ free electrons per cm³", "2×10²⁰ free electrons per cm³", "2×10²⁰ free holes per cm³", "10×10²⁰ free holes per cm³"], "about": "r²SCAN relaxed a member in the DFT code, with plane waves and PAW, and any other functional is a single point on that structure, scaled to its own volume but for HSE06 and TASK. The carriers have a uniform background of opposite charge in place of dopants, in the neutral crystal's lattice. The smearing weakens their binding, and a deep level can draw only on the carriers of this short cell. The energy of slip hasn't been checked against measurements. The effect of strain or of carriers hasn't been checked against measurements."}, {"for": ["none"], "about": "r²SCAN relaxed a member in the DFT code, with plane waves and PAW, and any other functional is a single point on that structure, scaled to its own volume but for HSE06 and TASK. The energy of slip hasn't been checked against measurements."}], "members": [{"member": "10×10²⁰ free electrons per cm³", "r2SCAN": 711.0, "HSE06": 697.0, "PBEsol": 666.0, "LDA": 694.0}, {"member": "2×10²⁰ free electrons per cm³", "r2SCAN": 845.0, "HSE06": 822.0, "PBEsol": 790.0, "LDA": 840.0}, {"member": "none", "r2SCAN": 866.0, "HSE06": 840.0, "PBEsol": 807.0, "LDA": 860.0}, {"member": "2×10²⁰ free holes per cm³", "r2SCAN": 857.0, "HSE06": 830.0, "PBEsol": 803.0, "LDA": 857.0}, {"member": "10×10²⁰ free holes per cm³", "r2SCAN": 821.0, "HSE06": 793.0, "PBEsol": 777.0, "LDA": 833.0}], "agreement": {"margin": 5.0, "all methods": {"on_each_member's_sign": {"agree": 5, "disagree": 0}, "on_each_pair's_order": {"agree": 9, "disagree": 0, "too_close_to_tell": 1}}, "HSE06 against r2SCAN": {"on_each_member's_sign": {"agree": 5, "disagree": 0}, "on_each_pair's_order": {"agree": 10, "disagree": 0}, "mean_difference": -23.6, "mean_absolute_difference_as_percent_of_the_mean_size": 2.9, "mean_absolute_difference_in_changes_between_members_as_percent_of_their_mean_size": 9.2}, "PBEsol against r2SCAN": {"on_each_member's_sign": {"agree": 5, "disagree": 0}, "on_each_pair's_order": {"agree": 9, "disagree": 0, "too_close_to_tell": 1}, "mean_difference": -51.4, "mean_absolute_difference_as_percent_of_the_mean_size": 6.3, "mean_absolute_difference_in_changes_between_members_as_percent_of_their_mean_size": 11.6}, "LDA against r2SCAN": {"on_each_member's_sign": {"agree": 5, "disagree": 0}, "on_each_pair's_order": {"agree": 9, "disagree": 0, "too_close_to_tell": 1}, "mean_difference": -3.2, "mean_absolute_difference_as_percent_of_the_mean_size": 1.0, "mean_absolute_difference_in_changes_between_members_as_percent_of_their_mean_size": 18.5}}}, {"quantity": "the highest energy on the path that relaxes sideways, in mJ/m²", "methods_and_checks": [{"for": ["10×10²⁰ free electrons per cm³", "2×10²⁰ free electrons per cm³", "2×10²⁰ free holes per cm³", "10×10²⁰ free holes per cm³"], "about": "r²SCAN relaxed a member in the DFT code, with plane waves and PAW, and any other functional is a single point on that structure, scaled to its own volume but for HSE06 and TASK. The carriers have a uniform background of opposite charge in place of dopants, in the neutral crystal's lattice. The smearing weakens their binding, and a deep level can draw only on the carriers of this short cell. The energy of slip hasn't been checked against measurements. The effect of strain or of carriers hasn't been checked against measurements."}, {"for": ["none"], "about": "r²SCAN relaxed a member in the DFT code, with plane waves and PAW, and any other functional is a single point on that structure, scaled to its own volume but for HSE06 and TASK. The energy of slip hasn't been checked against measurements."}], "members": [{"member": "10×10²⁰ free electrons per cm³", "r2SCAN": 579.0, "HSE06": 580.0, "PBEsol": 532.0, "LDA": 546.0}, {"member": "2×10²⁰ free electrons per cm³", "r2SCAN": 739.0, "HSE06": 729.0, "PBEsol": 690.0, "LDA": 729.0}, {"member": "none", "r2SCAN": 758.0, "HSE06": 745.0, "PBEsol": 707.0, "LDA": 751.0}, {"member": "2×10²⁰ free holes per cm³", "r2SCAN": 753.0, "HSE06": 739.0, "PBEsol": 706.0, "LDA": 751.0}, {"member": "10×10²⁰ free holes per cm³", "r2SCAN": 732.0, "HSE06": 716.0, "PBEsol": 696.0, "LDA": 744.0}], "agreement": {"margin": 5.0, "all methods": {"on_each_member's_sign": {"agree": 5, "disagree": 0}, "on_each_pair's_order": {"agree": 8, "disagree": 1, "too_close_to_tell": 1}}, "HSE06 against r2SCAN": {"on_each_member's_sign": {"agree": 5, "disagree": 0}, "on_each_pair's_order": {"agree": 9, "disagree": 0, "too_close_to_tell": 1}, "mean_difference": -10.4, "mean_absolute_difference_as_percent_of_the_mean_size": 1.5, "mean_absolute_difference_in_changes_between_members_as_percent_of_their_mean_size": 10.0}, "PBEsol against r2SCAN": {"on_each_member's_sign": {"agree": 5, "disagree": 0}, "on_each_pair's_order": {"agree": 8, "disagree": 1, "too_close_to_tell": 1}, "mean_difference": -46.0, "mean_absolute_difference_as_percent_of_the_mean_size": 6.5, "mean_absolute_difference_in_changes_between_members_as_percent_of_their_mean_size": 8.4}, "LDA against r2SCAN": {"on_each_member's_sign": {"agree": 5, "disagree": 0}, "on_each_pair's_order": {"agree": 8, "disagree": 1, "too_close_to_tell": 1}, "mean_difference": -8.0, "mean_absolute_difference_as_percent_of_the_mean_size": 1.8, "mean_absolute_difference_in_changes_between_members_as_percent_of_their_mean_size": 25.9}}}]}